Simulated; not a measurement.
{"reaction": "Mo((CH3)3CN)2(N(CH3)2)2 + HI → Mo((CH3)3CN)2(N(CH3)2)I + HN(CH3)2", "what": "Protolysis in the gas: the I of HI takes the place of N(CH3)2 on Mo, and that leaves with its H.", "abbreviations": {"(CH3)3CN": "tert-butylimido, bound by N"}, "about": "One reaction of two uncharged molecules in the gas. The first is a precursor for atomic layer or chemical vapour deposition, a fragment of one or the product of its earlier exchanges, and the other a co-reactant, etchant, by-product or radical that it may meet. Such reactions run where doses overlap, and are only analogues of those on a surface. The reaction was listed by rule, so the same pair may react faster in another way, and its molecules may never have been made. Each is taken as a monomer, though some, such as BH3 and many of Al's, dimerise. Formulas show which atoms are joined, and no multiple bonds.", "method": {"program": "PySCF 2.15.1, in Gaussian basis sets with density fitting. Elements beyond Kr have scalar-relativistic core potentials, and lighter ones no relativity.", "search": "The learned potential OrbMol-v2 searched each molecule's shapes, conformers and spins. It sought the path from random guesses with the bonds half made, and by drawing the free molecules together, and followed each saddle down on both sides. Isomers of one complex are taken to interconvert freely.", "structures": "The lowest few forms of each molecule and the lowest path's saddles were relaxed in ωB97X-D3(BJ), in def2-TZVP with def2-SVP on C and H. So were that path's intermediates, and the reactants' complex and the deepest one where the potential binds them by over 34 kJ/mol, in one whole spin. That functional also gave the harmonic vibrations (by finite differences), the dipoles, the Mayer bond orders and the Hirshfeld charges, whose free atoms are spherical, spin-restricted Hartree–Fock ones.", "energies": "Single points on those structures in def2-TZVPD, with no counterpoise correction. ωB97M-V is the main method, and each molecule has the spin that is lowest in it. Open shells are unrestricted, and so is a singlet saddle, pair's complex or molecule with a partly filled d shell, where ωB97X-D3(BJ) finds that lower. Those states were tested for stability only in that functional, from which the others start. The d⁰ molecules of Cr, Ru and Os were tested too, unless a doubt says otherwise, but are taken as open shells only where all four functionals prefer that by 8 kJ/mol or more, since exact exchange favours it. Other singlet molecules are restricted and untested. r²SCAN has no exact exchange, and usually puts barriers too low. Spin–orbit coupling is left out, but for the levels of free O, OH and halogen atoms, which are from separate first-order PBE0 runs in our DFT code.", "thermal_terms": "Ideal gases at 1 bar, of rigid rotors with unscaled harmonic vibrations, each in one conformer. The entropy of modes under about 100 cm⁻¹ is damped by Grimme's formula. All the methods share these terms.", "rates": "Transition-state theory from the free reactants over each saddle, with Eckart's tunnelling. That is in series with their meeting, as hard spheres 5 Å across, and with the products' parting, by detailed balance with such a meeting (or for a single product, with its falling apart at kT/h). They're forward rates, in the limit of high pressure, with any complex in a steady state. An error of 10 kJ/mol changes one eightfold at 300 °C. The shared entropies' error can be tenfold too, and isn't in the spread."}, "known_errors": ["Against measurements on small molecules, ωB97M-V missed three of our five marks. Its reaction enthalpies are off by 7 kJ/mol on average (8%) in 27 cases with no transition metal, which passed, and by 20 (24%) in 14 with one, which missed. Its 16 rates of abstraction are off threefold on average, which passed. Its 12 other rates are off twentyfold, and their changes between like cases by 106%, which missed. The worst are its only two of transition metals: Ti(NMe2)4 with NH3 is ten million times too slow, for no known reason, and Fe(CO)4 with H2, which changes spin, 20,000 times too fast. Its 20 activation energies are off by 7 kJ/mol (42%), which missed. In that order CCSD(T), which lacks that Ti case, is off by 6%, 16%, elevenfold, eightfold and 21%. Four more cases have no calculated rate. Nearly all the rates are of silanes and germanes, and none is of Mo, W, Ru, Rh or Ir, nor of an exchange between centres, a silylation, an addition to an oxo or a transfer of O.", "In 47 random cases with a rate, most of them small, a separate search from other random starts gave one over ten times higher in 1 (2%), by 300,000 times, and over ten times lower in 2.", "DFT refines only the potential's lowest saddle for a stage, unless that fails. "], "molecules": {"Mo((CH3)3CN)2(N(CH3)2)2": {"spin": "singlet", "reacting_bonds": ["Mo–N 1.96 Å, order 0.81"], "charges_e": ["Mo +0.76"], "dipole_D": 0.44, "symmetry_number": 2}, "HI": {"spin": "singlet", "reacting_bonds": ["H–I 1.61 Å, order 0.99"], "dipole_D": 0.51, "symmetry_number": 1}, "Mo((CH3)3CN)2(N(CH3)2)I": {"spin": "singlet", "reacting_bonds": ["Mo–I 2.64 Å, order 0.97"], "charges_e": ["Mo +0.66"], "dipole_D": 4.3, "symmetry_number": 1}, "HN(CH3)2": {"spin": "singlet", "reacting_bonds": ["H–N 1.01 Å, order 0.98"], "dipole_D": 1.07, "symmetry_number": 1}}, "reaction_enthalpy_at_298_K_kJ_mol": {"ωB97M-V": -85.2, "PW6B95-D3(BJ)": -91.2, "PBE0-D3(BJ)": -90.4, "r²SCAN-D4": -84.6, "range": "6.6 kJ/mol, 8% of their mean size", "signs": "agree"}, "of_which_zero_point_kJ_mol": 18.0, "reaction_entropy_at_298_K_J_mol_K": 17.2, "ωB97M-V_reaction_free_energy_at_1_bar_kJ_mol": {"100 °C": -92.0, "200 °C": -94.0, "300 °C": -96.0, "400 °C": -97.8}, "paths": [{"whole_spin": "singlet", "tries": 100, "path": "The lowest found. A lower one may exist.", "stages": [{"no_barrier": "On the potential the free reactants can fall together into the products' complex with no barrier. ωB97X-D3(BJ) single points at 20 places on that approach, from +7 to -175 kJ/mol over those molecules in their lowest spins, show none over 4 kJ/mol, though one between two of them wouldn't show, and that functional and basis tend to bind more than ωB97M-V does."}], "lowest_complexes_found": [{"what": "the products' complex", "enthalpy_over_the_free_reactants_at_298_K_kJ_mol": {"ωB97M-V": -133.4, "PW6B95-D3(BJ)": -139.6, "PBE0-D3(BJ)": -136.9, "r²SCAN-D4": -129.4, "range": "10.2 kJ/mol, 8% of their mean size", "signs": "agree"}, "entropy_at_298_K_J_mol_K": -187.5, "parting": ["Mo–N 2.33 Å, order 0.38", "H–I 2.72 Å, order 0.03"], "forming": ["Mo–I 2.80 Å, order 0.83", "H–N 1.02 Å, order 0.92"], "charge_on_the_first_reactants_atoms_e": 0.2}]}], "rates": {"no_saddle": "The methods enter only by the reaction's free energy, so their agreement says nothing of the rate's error.", "°C": [100, 200, 300, 400], "log10_rate_constant_cm3_per_molecule_and_s": {"hard spheres": [-9.6, -9.6, -9.5, -9.5]}, "ωB97M-V_log10_chance_per_collision": [0.0, 0.0, 0.0, 0.0], "ωB97M-V_limited_at_300_°C_by": "the reactants' meeting, so this is only a ceiling, and the need to line up can make the real rate far lower"}, "run_times": ["search over shapes, conformers and spins, with the learned potential OrbMol-v2, 2 runs (39 to 47 atoms): 225 to 395 s each on 16 vCPUs (AMD EPYC).", "ωB97X-D3(BJ) relaxations and vibrations, and single points in four functionals, in PySCF, 2 runs (39 to 47 atoms): 4,491 to 9,578 s each on 32 vCPUs (AMD EPYC, Intel Xeon).", "search over shapes, conformers and spins, with the learned potential OrbMol-v2, 2 runs (2 to 10 atoms): 7 to 25 s each on 4 vCPUs (AMD EPYC, Intel Xeon).", "ωB97X-D3(BJ) relaxations and vibrations, and single points in four functionals, in PySCF, 2 runs (2 to 10 atoms): 11 to 95 s each on 4 vCPUs (AMD EPYC).", "search for a reaction's path, with the learned potential OrbMol-v2 (49 atoms): 2,316 s on 16 vCPUs (Intel Xeon).", "ωB97X-D3(BJ) single points along a path, in PySCF (49 atoms): 2,224 s on 32 vCPUs (AMD EPYC).", "ωB97X-D3(BJ) relaxation of a complex, its vibrations, and single points in four functionals, in PySCF (49 atoms): 18,512 s on 32 vCPUs (AMD EPYC)."]}